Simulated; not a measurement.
{"material": "R-3 Pd₂₀Te₇(01-12) on P4mm BaTiO₃(100)", "family": "metals on semiconductors and insulators", "design": {"substrate": "BaTiO3", "film": "Pd20Te7", "fit": 1}, "method": "One abrupt interface between two stoichiometric slabs in vacuum, at 0 K, with the film strained to the substrate. Indices are on the axes of each space group's standard setting. Each crystal was relaxed beforehand in r²SCAN+rVV10 in VASP. The learned potential PET-MAD ranked its faces and endings, and with D3 chose the arrangement, and but for magnetic metals and some other magnets set the film's thinning and inner displacements and each slab's far face, which DFT holds as they are. r²SCAN+rVV10 in our DFT code (PAW, 480 eV, dipole correction) relaxed up to 6 Å on each side of the interface, and the same atoms of each slab alone, for up to three pairs of endings. The values are those of the pair with the highest work of separation less the cost of its two cuts, which is the potential's less what the bare slabs gain in DFT. Band edges are those of the unstrained bulk crystals in HSE06, plus any spin–orbit shift from r²SCAN in VASP, lined up by the atoms' potentials in each slab's middle, and followed to the interface along any field there.", "check_against_measurements": {"summary": "The barriers were compared with published measurements on 249 pairs, whatever face was measured and with a pair's two barriers related by its measured gap, and were 0.45 eV off for electrons and 0.53 for holes (root mean square), with the largest misses on wide gaps. Their differences between two substrates under one metal beat predicting none, though for electrons only narrowly without the gaps of over 5 eV, but those between two metals on one substrate didn't: they were 0.44 eV off against 0.38, though 70% of those measured at 0.2 eV or more had the right sign. The works were compared with those of 62 pairs, mostly from liquid drops on ceramics or glass and then raised by 28% (the median by which the solid metals' calculated surface energies exceed their liquids' measured surface tensions), and were 0.76 J/m² too high on average, most of all on nitrides, SiC and diamond, and their differences were worse than predicting none (1.04 against 0.54 J/m²). The dipole is unchecked. Where two metals' barriers were calculated to differ by 0.65 eV or more, the measured difference was typically a third of that, so a ranking of metals is the calculation's, and may not hold in real contacts. The 25 electron barriers that were calculated at 0.6 eV or less, with 1.5 eV or more for holes, were 0.5 eV too low on average. About a fifth of the library was added after this comparison: most of its magnets, ordered alloys and semimetals, every crystal of over 24 atoms, and those with Pr, Nd or a noble gas. Eleven electron barriers with those metals, seven of them Cr's, were then 0.77 eV off, or 0.43 without Cr on BN, which was 2.2 eV too low. Three more were stopped unfinished.", "properties": {"electron barrier": {"bar": "missed, with an error in a change of substrate of 0.63 eV, against a bar of 0.40 and 1.31 for predicting no change", "least_change_taken_as_resolved": "0.65 eV"}, "hole barrier": {"bar": "missed, with an error in a change of substrate of 0.80 eV, against a bar of 0.40 and 1.71 for predicting no change", "least_change_taken_as_resolved": "0.8 eV"}}, "failed": {"a barrier's change between two metals on one substrate": "an error of 0.44 eV, against a bar of 0.40 and 0.38 for predicting no change", "work of separation": "an error in a change of 1.04 J/m², against a bar of 0.45 and 0.54 for predicting no change"}}, "known_limit": "Against measurements of liquid metals on crystals with a gap, this method's works of separation did worse than predicting no change. They are those of ideal, clean faces, and can be many times the measured ones, above all on diamond, SiC and nitrides.", "warnings": ["Only those faces of Pd₂₀Te₇ that have small cells were tried, so it may have one of lower energy.", "Nothing tests whether the two crystals would react, or whether this interface could be grown. Other faces, endings or oxygen contents can give very different values."], "caution": "Some of these results are doubtful; see the notes after them.", "substrate": {"formula": "BaTiO3", "space_group": "P4mm", "lattice_lengths_A": [3.976, 3.976, 4.038], "face": "(100)", "cells_in_the_ending": 1, "outer_planes_before_relaxing": "TiO₂, BaO at 2.0 Å", "hse06_gap_eV": 3.28, "r2scan_rvv10_gap_without_spin_orbit_coupling_eV": 2.21, "spin_orbit_coupling_included": true, "bare_ionisation_energy_eV": 7.45, "bare_electron_affinity_eV": 4.16}, "film": {"formula": "Pd20Te7", "space_group": "R-3", "lattice_lengths_A": [11.879, 11.879, 11.262], "face": "(01-12)", "cells_in_the_ending": 1, "outer_planes_before_relaxing": "Pd, PdTe at 0.6 Å, Pd₃Te at 1.1 Å, Pd₂ at 1.5 Å", "note": "The lattice lengths are the unstrained crystal's, and the bare levels the strained film's.", "bare_work_function_eV": 4.72}, "fit": "1 cell of Pd₂₀Te₇(01-12) on 6 of BaTiO₃(100), with [01-1-1] along [010], in 96.3 Å² and 231 atoms; the film is strained by +2.0% and +1.7% in the plane and −2.4% along its normal", "values": {"electron_barrier_eV": 0.36, "hole_barrier_eV": 2.92, "work_of_separation_J_per_m2": 0.99, "shortest_distance_across_A": 2.14, "interface_dipole_eV": 0.2}, "standard_errors": {"electron_barrier_eV": 0.2, "hole_barrier_eV": 0.2, "interface_dipole_eV": 0.2}, "definitions": {"electron_barrier_eV": "The substrate's conduction edge less the Fermi level.", "hole_barrier_eV": "The Fermi level less the substrate's valence edge.", "work_of_separation_J_per_m2": "The energy to part the interface into two relaxed slabs, with the film still strained.", "shortest_distance_across_A": "The shortest distance between an atom of the substrate and one of the film.", "interface_dipole_eV": "How far joining raises the film's levels against the substrate's, from where a common vacuum level puts them.", "standard_errors": "Rough allowances for tied endings, a field in a slab, charge in r²SCAN's bands or a semimetal's gap on the k-mesh. They aren't statistical, and leave out the method's own error."}, "search": ["the learned potential PET-MAD, with D3's dispersion, relaxed 96 placings of 6 pairs of endings, and has a work of separation of 1.07 J/m² for this one", "BaTiO₃ ends, before relaxing and in one cell of its face, in TiO₂, BaO at 2.0 Å", "Pd₂₀Te₇ ends, before relaxing and in one cell of its face, in Pd, PdTe at 0.6 Å, Pd₃Te at 1.1 Å, Pd₂ at 1.5 Å"], "other_endings": ["in the same DFT with Pd₂₀Te₇ ending in PdTe, Pd₃Te at 0.6 Å, Pd₂ at 1.1 Å, Pd₃Te at 1.5 Å, which ranks 0.09 J/m² behind: electron barrier 0.37 eV, hole barrier 2.91 eV, dipole +0.25 eV and work of separation 0.83 J/m² (its joined cell's furthest atom, of Pd, moved 1.04 Å; less sure, for charge in r²SCAN's own bands)", "in the same DFT with BaTiO₃ ending in BaO, TiO₂ at 2.0 Å, which ranks 0.18 J/m² behind: electron barrier 1.99 eV, hole barrier 1.30 eV, dipole +2.19 eV and work of separation 0.81 J/m² (its joined cell's furthest atom, of Pd, moved 1.02 Å; less sure, for a field in a slab and a rearranged bare slab)"], "bonding": "shortest distance across 2.14 Å (Pd–O, the film's atom first); contacts within 1.17 times their covalent radii and 0.7 Å of both atoms' shortest: Pd–O 5.2 per nm² at 2.14–2.29 Å, Pd–Ti 5.2 per nm² at 2.70–2.93 Å, Te–Ti 2.1 per nm² at 3.05–3.37 Å", "structure": {"cell_A": [[7.952, 0.0, 0.0], [0.0, 12.114, 0.0], [0.0, 0.0, 48.0]], "symbols": "Ba O Ti O O Ba O Ti O O Ba O Ti O O Ba O Ti O O Ba O Ti O O Ba O Ti O O Ba O Ti O O Ba O Ti O O Ba O Ti O O Ba O Ti O O Ba O Ti O O Ba O Ti O O Ba O Ti O O Ba O Ti O O Ba O Ti O O Ba O Ti O O Ba O Ti O O Ba O Ti O O Ba O Ti O O Ba O Ti O O Ba O Ti O O Ba O Ti O O Ba O Ti O O Ba O Ti O O Ba O Ti O O Ba O Ti O O Ba O Ti O O Ba O Ti O O Ba O Ti O O Ba O Ti O O Te Pd Te Pd Pd Pd Pd Te Pd Pd Pd Pd Te Pd Pd Pd Pd Te Pd Pd Pd Pd Te Pd Te Pd Pd Te Pd Te Pd Pd Pd Pd Te Pd Pd Pd Pd Te Pd Pd Pd Pd Te Pd Pd Pd Pd Te Pd Te Pd Pd Te Pd Te Pd Pd Pd Pd Te Pd Pd Pd Pd Te Pd Pd Pd Pd Te Pd Pd Pd Pd Te Pd Te Pd Pd", "substrate_atoms": 150, "positions_from_the_learned_potential_A": [[0.01, 0.02, 7.41], [1.98, 1.97, 7.37], [2.0, 2.07, 9.26], [1.99, 3.97, 9.27], [7.94, 1.98, 9.28], [0.0, 0.01, 11.32], [1.99, 1.97, 11.31], [1.99, 2.09, 13.28], [1.99, 3.95, 13.28], [0.0, 1.97, 13.28], [0.0, 0.01, 15.27], [1.99, 1.97, 15.27], [1.99, 2.09, 17.26], [1.99, 3.95, 17.26], [0.0, 1.97, 17.26], [0.0, 0.01, 19.24], [1.99, 1.97, 19.24], [1.92, 2.1, 21.19], [2.0, 3.94, 21.21], [0.04, 1.96, 21.2], [7.94, 0.01, 23.24], [1.95, 1.97, 23.2], [1.91, 2.08, 25.1], [1.98, 3.89, 25.18], [0.03, 1.91, 25.28], [0.01, 4.06, 7.41], [1.98, 6.01, 7.37], [2.0, 6.11, 9.26], [1.99, 8.01, 9.27], [7.94, 6.02, 9.28], [0.0, 4.05, 11.32], [1.99, 6.01, 11.31], [1.99, 6.13, 13.28], [1.99, 7.99, 13.28], [0.0, 6.01, 13.28], [0.0, 4.05, 15.27], [1.99, 6.01, 15.27], [1.99, 6.13, 17.26], [1.99, 7.99, 17.26], [0.0, 6.01, 17.26], [0.0, 4.05, 19.24], [1.99, 6.01, 19.24], [1.92, 6.14, 21.2], [2.01, 7.98, 21.24], [0.04, 6.01, 21.24], [7.94, 4.05, 23.23], [2.01, 5.98, 23.21], [2.01, 6.14, 25.09], [2.0, 7.92, 25.12], [0.03, 5.94, 25.15], [0.01, 8.1, 7.41], [1.98, 10.04, 7.37], [2.0, 10.15, 9.26], [1.99, 12.04, 9.27], [7.94, 10.06, 9.28], [0.0, 8.09, 11.32], [1.99, 10.05, 11.31], [1.99, 10.16, 13.28], [1.99, 12.03, 13.28], [0.0, 10.05, 13.28], [0.0, 8.09, 15.27], [1.99, 10.05, 15.27], [1.99, 10.16, 17.26], [1.99, 12.03, 17.26], [0.0, 10.05, 17.26], [0.0, 8.09, 19.24], [1.99, 10.05, 19.24], [1.93, 10.16, 21.19], [2.0, 12.0, 21.23], [0.04, 10.03, 21.25], [7.93, 8.09, 23.32], [2.01, 10.03, 23.23], [2.06, 10.24, 25.1], [2.01, 12.03, 25.09], [0.02, 10.03, 25.3], [3.99, 0.02, 7.41], [5.96, 1.97, 7.37], [5.98, 2.07, 9.26], [5.96, 3.97, 9.27], [3.97, 1.98, 9.28], [3.98, 0.01, 11.32], [5.96, 1.97, 11.31], [5.96, 2.09, 13.28], [5.96, 3.95, 13.28], [3.98, 1.97, 13.28], [3.98, 0.01, 15.27], [5.96, 1.97, 15.27], [5.96, 2.09, 17.26], [5.96, 3.95, 17.26], [3.98, 1.97, 17.26], [3.98, 0.01, 19.24], [5.96, 1.97, 19.24], [5.91, 2.1, 21.19], [5.98, 3.94, 21.24], [4.02, 1.96, 21.24], [3.98, 0.01, 23.22], [6.03, 1.92, 23.18], [5.86, 2.1, 25.06], [5.97, 3.92, 25.03], [4.02, 1.94, 25.06], [3.99, 4.06, 7.41], [5.96, 6.01, 7.37], [5.98, 6.11, 9.26], [5.96, 8.01, 9.27], [3.97, 6.02, 9.28], [3.98, 4.05, 11.32], [5.96, 6.01, 11.31], [5.96, 6.13, 13.28], [5.96, 7.99, 13.28], [3.98, 6.01, 13.28], [3.98, 4.05, 15.27], [5.96, 6.01, 15.27], [5.96, 6.13, 17.26], [5.96, 7.99, 17.26], [3.98, 6.01, 17.26], [3.98, 4.05, 19.24], [5.96, 6.01, 19.24], [5.9, 6.15, 21.21], [5.99, 7.99, 21.23], [4.02, 6.02, 21.23], [3.95, 4.04, 23.23], [5.97, 6.06, 23.24], [5.9, 6.07, 25.17], [5.97, 7.91, 25.34], [3.99, 5.95, 25.19], [3.99, 8.1, 7.41], [5.96, 10.04, 7.37], [5.98, 10.15, 9.26], [5.96, 12.04, 9.27], [3.97, 10.06, 9.28], [3.98, 8.09, 11.32], [5.96, 10.05, 11.31], [5.96, 10.16, 13.28], [5.96, 12.03, 13.28], [3.98, 10.05, 13.28], [3.98, 8.09, 15.27], [5.96, 10.05, 15.27], [5.96, 10.16, 17.26], [5.96, 12.03, 17.26], [3.98, 10.05, 17.26], [3.98, 8.09, 19.24], [5.96, 10.05, 19.24], [5.91, 10.16, 21.2], [5.99, 11.99, 21.22], [4.03, 10.03, 21.25], [4.0, 8.1, 23.29], [5.99, 10.04, 23.31], [6.03, 10.25, 25.21], [5.99, 12.02, 25.22], [3.97, 10.07, 25.29], [2.33, 5.11, 40.63], [7.75, 6.37, 40.11], [3.79, 0.64, 40.29], [4.86, 5.91, 40.04], [1.23, 11.9, 40.04], [3.32, 10.12, 39.88], [1.05, 2.72, 39.66], [5.32, 8.46, 39.87], [6.28, 1.48, 39.41], [7.85, 9.09, 39.28], [3.92, 3.24, 39.46], [2.57, 7.45, 39.26], [6.62, 4.06, 39.24], [2.53, 0.89, 37.91], [1.16, 5.07, 38.15], [4.93, 11.51, 38.11], [6.45, 7.08, 37.77], [7.56, 11.68, 38.11], [3.92, 5.47, 37.55], [1.8, 10.16, 37.65], [4.29, 8.8, 37.37], [7.91, 2.07, 37.14], [1.05, 7.58, 37.17], [4.96, 2.14, 37.04], [2.5, 3.25, 36.81], [7.01, 9.6, 36.52], [6.76, 4.58, 36.63], [3.49, 11.16, 35.88], [0.95, 12.11, 35.58], [4.97, 6.73, 35.55], [6.03, 12.02, 35.54], [1.81, 5.53, 35.48], [4.32, 4.12, 35.11], [1.97, 8.92, 35.08], [6.43, 2.5, 34.82], [7.49, 7.42, 34.83], [1.21, 2.73, 34.61], [4.87, 9.26, 34.59], [3.84, 1.33, 34.44], [7.58, 10.19, 33.96], [3.37, 6.93, 33.46], [2.34, 11.12, 33.32], [6.01, 5.53, 33.31], [7.67, 0.85, 33.09], [0.78, 5.77, 33.09], [5.24, 11.46, 32.83], [2.9, 4.14, 32.81], [5.41, 2.74, 32.43], [1.18, 8.35, 32.37], [2.25, 1.53, 32.36], [6.26, 8.26, 32.33], [3.68, 9.21, 32.02], [0.2, 3.47, 31.93], [0.07, 10.74, 31.29], [4.71, 5.04, 31.13], [2.23, 6.16, 30.82], [6.11, 0.6, 30.7], [7.24, 6.01, 30.75], [2.72, 11.61, 30.62], [5.11, 10.25, 30.04], [3.41, 2.88, 30.3], [7.31, 8.64, 29.77], [0.63, 1.34, 30.09], [2.13, 9.0, 29.75], [6.31, 3.17, 29.81], [4.75, 7.41, 29.96], [0.8, 4.18, 29.27], [4.46, 0.73, 28.69], [3.09, 5.17, 28.25], [7.05, 11.53, 28.49], [0.75, 6.89, 28.41], [1.88, 11.84, 28.19], [5.99, 5.56, 28.08], [4.08, 10.28, 27.53], [6.13, 8.29, 27.5], [2.18, 2.31, 27.87], [3.35, 7.75, 27.81], [7.31, 2.07, 27.45], [4.78, 3.19, 27.69], [0.71, 9.56, 27.4], [0.32, 4.67, 26.85]], "relaxed_positions_A": [[0.01, 0.02, 7.41], [1.98, 1.97, 7.37], [2.0, 2.07, 9.26], [1.99, 3.97, 9.27], [7.94, 1.98, 9.28], [0.0, 0.01, 11.32], [1.99, 1.97, 11.31], [1.99, 2.09, 13.28], [1.99, 3.95, 13.28], [0.0, 1.97, 13.28], [0.0, 0.01, 15.27], [1.99, 1.97, 15.27], [1.99, 2.09, 17.26], [1.99, 3.95, 17.26], [0.0, 1.97, 17.26], [0.0, 0.01, 19.24], [1.99, 1.97, 19.24], [1.93, 2.09, 21.21], [2.0, 3.94, 21.21], [0.03, 1.96, 21.2], [7.95, 0.01, 23.28], [1.95, 1.96, 23.21], [1.95, 2.09, 25.14], [2.01, 3.89, 25.15], [0.02, 1.93, 25.29], [0.01, 4.06, 7.41], [1.98, 6.01, 7.37], [2.0, 6.11, 9.26], [1.99, 8.01, 9.27], [7.94, 6.02, 9.28], [0.0, 4.05, 11.32], [1.99, 6.01, 11.31], [1.99, 6.13, 13.28], [1.99, 7.99, 13.28], [0.0, 6.01, 13.28], [0.0, 4.05, 15.27], [1.99, 6.01, 15.27], [1.99, 6.13, 17.26], [1.99, 7.99, 17.26], [0.0, 6.01, 17.26], [0.0, 4.05, 19.24], [1.99, 6.01, 19.24], [1.93, 6.15, 21.21], [2.01, 7.99, 21.23], [0.04, 6.02, 21.23], [7.94, 4.04, 23.24], [2.01, 5.98, 23.19], [1.99, 6.14, 25.07], [1.99, 7.92, 25.08], [0.07, 5.9, 25.18], [0.01, 8.1, 7.41], [1.98, 10.04, 7.37], [2.0, 10.15, 9.26], [1.99, 12.04, 9.27], [7.94, 10.06, 9.28], [0.0, 8.09, 11.32], [1.99, 10.05, 11.31], [1.99, 10.16, 13.28], [1.99, 12.03, 13.28], [0.0, 10.05, 13.28], [0.0, 8.09, 15.27], [1.99, 10.05, 15.27], [1.99, 10.16, 17.26], [1.99, 12.03, 17.26], [0.0, 10.05, 17.26], [0.0, 8.09, 19.24], [1.99, 10.05, 19.24], [1.93, 10.16, 21.22], [2.0, 12.01, 21.22], [0.04, 10.04, 21.25], [7.92, 8.08, 23.32], [2.01, 10.04, 23.22], [2.05, 10.22, 25.12], [2.01, 12.01, 25.13], [0.02, 10.02, 25.29], [3.99, 0.02, 7.41], [5.96, 1.97, 7.37], [5.98, 2.07, 9.26], [5.96, 3.97, 9.27], [3.97, 1.98, 9.28], [3.98, 0.01, 11.32], [5.96, 1.97, 11.31], [5.96, 2.09, 13.28], [5.96, 3.95, 13.28], [3.98, 1.97, 13.28], [3.98, 0.01, 15.27], [5.96, 1.97, 15.27], [5.96, 2.09, 17.26], [5.96, 3.95, 17.26], [3.98, 1.97, 17.26], [3.98, 0.01, 19.24], [5.96, 1.97, 19.24], [5.92, 2.09, 21.21], [5.98, 3.94, 21.23], [4.02, 1.96, 21.23], [3.98, 0.01, 23.24], [6.03, 1.92, 23.19], [5.88, 2.1, 25.08], [5.97, 3.93, 25.03], [4.01, 1.93, 25.07], [3.99, 4.06, 7.41], [5.96, 6.01, 7.37], [5.98, 6.11, 9.26], [5.96, 8.01, 9.27], [3.97, 6.02, 9.28], [3.98, 4.05, 11.32], [5.96, 6.01, 11.31], [5.96, 6.13, 13.28], [5.96, 7.99, 13.28], [3.98, 6.01, 13.28], [3.98, 4.05, 15.27], [5.96, 6.01, 15.27], [5.96, 6.13, 17.26], [5.96, 7.99, 17.26], [3.98, 6.01, 17.26], [3.98, 4.05, 19.24], [5.96, 6.01, 19.24], [5.91, 6.15, 21.23], [5.99, 7.99, 21.23], [4.02, 6.02, 21.23], [3.95, 4.04, 23.22], [5.98, 6.05, 23.23], [5.87, 6.05, 25.18], [5.98, 7.9, 25.31], [4.01, 5.96, 25.17], [3.99, 8.1, 7.41], [5.96, 10.04, 7.37], [5.98, 10.15, 9.26], [5.96, 12.04, 9.27], [3.97, 10.06, 9.28], [3.98, 8.09, 11.32], [5.96, 10.05, 11.31], [5.96, 10.16, 13.28], [5.96, 12.03, 13.28], [3.98, 10.05, 13.28], [3.98, 8.09, 15.27], [5.96, 10.05, 15.27], [5.96, 10.16, 17.26], [5.96, 12.03, 17.26], [3.98, 10.05, 17.26], [3.98, 8.09, 19.24], [5.96, 10.05, 19.24], [5.92, 10.16, 21.21], [5.99, 12.0, 21.22], [4.03, 10.04, 21.24], [4.0, 8.1, 23.29], [5.98, 10.04, 23.3], [6.01, 10.24, 25.21], [5.99, 12.01, 25.22], [3.98, 10.06, 25.28], [2.2, 5.2, 40.65], [7.63, 6.46, 40.13], [3.67, 0.73, 40.31], [4.73, 6.0, 40.06], [1.1, 11.99, 40.06], [3.19, 10.21, 39.9], [0.92, 2.81, 39.68], [5.19, 8.55, 39.88], [6.15, 1.58, 39.43], [7.72, 9.18, 39.3], [3.79, 3.33, 39.47], [2.44, 7.54, 39.28], [6.5, 4.16, 39.26], [2.41, 0.98, 37.93], [1.04, 5.16, 38.17], [4.8, 11.6, 38.13], [6.32, 7.17, 37.79], [7.43, 11.77, 38.13], [3.79, 5.56, 37.57], [1.68, 10.25, 37.67], [4.16, 8.89, 37.39], [7.78, 2.16, 37.16], [0.92, 7.67, 37.19], [4.83, 2.23, 37.06], [2.37, 3.34, 36.83], [6.88, 9.7, 36.54], [6.63, 4.67, 36.65], [3.36, 11.25, 35.9], [0.82, 12.2, 35.6], [4.84, 6.82, 35.57], [5.9, 12.12, 35.56], [1.68, 5.63, 35.5], [4.19, 4.21, 35.13], [1.84, 9.01, 35.1], [6.3, 2.59, 34.83], [7.36, 7.51, 34.85], [1.08, 2.82, 34.63], [4.74, 9.36, 34.61], [3.71, 1.42, 34.46], [7.45, 10.28, 33.98], [3.25, 7.03, 33.48], [2.21, 11.21, 33.34], [5.88, 5.62, 33.32], [7.55, 0.94, 33.11], [0.65, 5.86, 33.11], [5.11, 11.55, 32.85], [2.77, 4.23, 32.83], [5.28, 2.83, 32.45], [1.05, 8.44, 32.39], [2.12, 1.62, 32.38], [6.13, 8.35, 32.35], [3.57, 9.31, 32.04], [0.04, 3.54, 32.01], [-0.06, 10.82, 31.31], [4.6, 5.11, 31.1], [2.15, 6.32, 30.91], [6.01, 0.68, 30.72], [7.12, 6.11, 30.79], [2.67, 11.69, 30.63], [5.05, 10.33, 30.07], [3.35, 2.87, 30.36], [7.21, 8.76, 29.75], [0.57, 1.43, 30.14], [2.11, 9.08, 29.77], [6.24, 3.22, 29.8], [4.69, 7.49, 29.87], [0.75, 4.26, 29.39], [4.37, 0.82, 28.69], [3.15, 5.22, 28.55], [7.04, 11.64, 28.55], [0.71, 6.96, 28.53], [1.81, 11.96, 28.2], [6.0, 5.59, 28.07], [3.91, 10.31, 27.56], [6.11, 8.32, 27.45], [2.13, 2.42, 27.89], [3.2, 7.77, 27.77], [7.29, 2.16, 27.45], [4.74, 3.27, 27.65], [0.71, 9.63, 27.38], [0.41, 4.75, 26.96]], "largest_force_eV_per_A": 0.031}, "notes_on_the_results": {"warnings": ["The Fermi level has reached r²SCAN's own conduction band, whose carriers hold it back, so the barriers are less sure. The edges are read just behind the relaxed atoms.", "Alone, the slab of Pd₂₀Te₇ has rearranged, moving an atom of Pd by 1.3 Å, much as in the joined cell. Its bare levels are that slab's, and the work is measured against it."]}, "run_times": ["structure search with the learned potential PET-MAD and D3 (231 atoms): 1,397 s on 16 vCPUs (AMD EPYC).", "r²SCAN+rVV10 potentials and edges of a bulk crystal in our DFT code (5 atoms): 7 s on 16 vCPUs (Intel Xeon).", "HSE06 band edges of a bulk crystal in our DFT code (5 atoms): 14 s on 16 vCPUs (Intel Xeon).", "r²SCAN+rVV10 relaxation of a slab in our DFT code, 7 runs (81 to 231 atoms): 83 to 2,954 s each on 16 vCPUs (AMD EPYC, Intel Xeon).", "r²SCAN+rVV10 single point of a slab in our DFT code, 3 runs (231 atoms): 519 to 698 s each on 60 vCPUs (AMD EPYC).", "r²SCAN+rVV10 single point of a slab in our DFT code, 4 runs (81 to 150 atoms): 149 to 216 s each on 16 vCPUs (AMD EPYC, Intel Xeon)."]}